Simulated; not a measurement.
{"material": "P-4m2 Si₃Ge(112) [diamond structure (110)] on R-3m GeSb₂Te₄(0001)", "family": "junctions of semiconductors and insulators", "design": {"substrate": "GeSb2Te4", "film": "Si3Ge", "fit": 1}, "method": "One abrupt interface between two stoichiometric slabs in vacuum, at 0 K, with the film strained to the substrate. Indices are on the axes of each space group's standard setting. Each crystal was relaxed beforehand in r²SCAN+rVV10 in VASP. The learned potential PET-MAD ranked its faces and endings, and with D3 chose the arrangement, and but for magnetic metals and some other magnets set the film's thinning and inner displacements and each slab's far face, which DFT holds as they are. r²SCAN+rVV10 in our DFT code (PAW, 480 eV, dipole correction) relaxed up to 6 Å on each side of the interface, and the same atoms of each slab alone, for up to three pairs of endings. The values are those of the pair with the highest work of separation less the cost of its two cuts, which is the potential's less what the bare slabs gain in DFT. Band edges are those of the unstrained bulk crystals in HSE06, plus any spin–orbit shift, lined up by the atoms' potentials in each slab's middle, and followed to the interface along any field there. The spin–orbit shifts of GeSb₂Te₄ are HSE06's own, on that build. They're how far the whole zone's edges move, against the mean potential, when the coupling is turned on. The spin–orbit shifts of Si₃Ge are from r²SCAN in VASP.", "check_against_measurements": {"summary": "The valence offsets were compared with published measurements on 103 pairs, whatever face was measured, and the conduction offsets on 40, many of them derived from measured gaps. They were 0.91 and 0.93 eV off (root mean square). Half of the valence offsets were within 0.38 eV, but 19 missed by over 1 eV, and the worst by 3.9 eV. Sorted afterwards, those with a face that is said to be made neutral by a partly filled plane, or with a warning of a field, did no better than predicting no change, and those with a gap of over 6 eV were about 1.2 eV off. The work and the dipole are unchecked. About a fifth of the library was added after this comparison: most of its magnets, ordered alloys and semimetals, every crystal of over 24 atoms, and those with Pr, Nd or a noble gas.", "properties": {"valence offset": {"bar": "missed, with a mean error in a change of 0.92 eV, against a bar of 0.35 and 1.76 for predicting no change", "least_change_taken_as_resolved": "0.95 eV"}, "conduction offset": {"bar": "missed, with a mean error in a change of 0.70 eV, against a bar of 0.35 and 1.42 for predicting no change", "least_change_taken_as_resolved": "0.95 eV"}}}, "known_limit": "Our DFT code often warns that a k-mesh, which is shifted off Γ, lacks the crystal's symmetry. For 107 bulk crystals with that warning, the HSE06 gaps were within 0.1 eV of VASP's. Its effect on the slabs is untested.", "warnings": ["GeSb₂Te₄ is a small ordered cell, which stands for a crystal whose mixed atoms are usually disordered. Its gap and band edges may differ from a random one's by a few tenths of an eV.", "Si₃Ge is a small ordered cell, which stands for a crystal whose mixed atoms are usually disordered. Its gap and band edges may differ from a random one's by a few tenths of an eV.", "Nothing tests how far the two crystals would react in time, or whether this interface could be grown. Other faces, endings or oxygen contents can give very different values."], "caution": "Some of these results are doubtful; see the notes after them.", "substrate": {"formula": "GeSb2Te4", "space_group": "R-3m", "lattice_lengths_A": [4.26, 4.26, 41.25], "face": "(0001)", "cells_in_the_ending": 1, "outer_planes_before_relaxing": "Te, Sb at 1.7 Å", "on_the_relaxed_bare_face": "each element's outermost atom lies at a depth of 0.0 Å for Te, 1.7 Å for Sb and 5.4 Å for Ge", "hse06_gap_eV": 0.12, "r2scan_rvv10_gap_without_spin_orbit_coupling_eV": 0.31, "spin_orbit_coupling_included": true, "bare_ionisation_energy_eV": 4.59, "bare_electron_affinity_eV": 4.46}, "film": {"formula": "Si3Ge", "space_group": "P-4m2", "lattice_lengths_A": [3.868, 3.868, 5.496], "face": "(112)", "cells_in_the_ending": 1, "outer_planes_before_relaxing": "Si₃Ge, Si₃Ge at 2.0 Å", "on_the_relaxed_bare_face": "each element's outermost atom lies at a depth of 0.0 Å for Ge and 0.3 Å for Si", "note": "The lattice lengths are the unstrained crystal's, and the bare levels the strained film's.", "hse06_gap_eV": 0.82, "r2scan_rvv10_gap_without_spin_orbit_coupling_eV": 0.47, "spin_orbit_coupling_included": true, "bare_ionisation_energy_eV": 5.21, "bare_electron_affinity_eV": 4.38}, "fit": "3 cells of Si₃Ge(112) on 8 of GeSb₂Te₄(0001), with [11-1] along [10-10], in 125.7 Å² and 268 atoms; the film is strained by +3.8% and −4.9% in the plane and −0.4% along its normal", "values": {"valence_offset_eV": -0.31, "conduction_offset_eV": 0.39, "work_of_separation_J_per_m2": 0.59, "shortest_distance_across_A": 2.56, "interface_dipole_eV": 0.31, "alignment": "straddling (type I), with the lower conduction edge in GeSb₂Te₄ and the higher valence edge in GeSb₂Te₄"}, "standard_errors": {}, "definitions": {"valence_offset_eV": "The film's valence edge less the substrate's.", "conduction_offset_eV": "The film's conduction edge less the substrate's.", "work_of_separation_J_per_m2": "The energy to part the interface into two relaxed slabs, with the film still strained.", "shortest_distance_across_A": "The shortest distance between an atom of the substrate and one of the film.", "interface_dipole_eV": "How far joining raises the film's levels against the substrate's, from where a common vacuum level puts them."}, "search": ["the learned potential PET-MAD, with D3's dispersion, relaxed 32 placings, and has a work of separation of 0.59 J/m² for this one", "GeSb₂Te₄ ends, before relaxing and in one cell of its face, in Te, Sb at 1.7 Å", "Si₃Ge ends, before relaxing and in one cell of its face, in Si₃Ge, Si₃Ge at 2.0 Å", "Si₃Ge's indices are on its ordered cell's axes, and its (112) is the (110) face of its parent diamond structure", "the far face of Si₃Ge, away from the interface, is capped with hydrogen, which the count of atoms includes"], "other_endings": [], "bonding": "shortest distance across 2.56 Å (Si–Te, the film's atom first); contacts within 1.17 times their covalent radii and 0.7 Å of both atoms' shortest: Si–Te 5.6 per nm² at 2.56–2.70 Å, Ge–Te 1.6 per nm² at 2.68–2.78 Å", "structure": {"cell_A": [[0.0, 7.378, 0.0], [-17.039, 0.0, 0.0], [0.0, 0.0, 64.0]], "symbols": "Te Sb Te Ge Te Sb Te Te Sb Te Ge Te Sb Te Te Sb Te Ge Te Sb Te Te Sb Te Ge Te Sb Te Te Sb Te Ge Te Sb Te Te Sb Te Ge Te Sb Te Te Sb Te Ge Te Sb Te Te Sb Te Ge Te Sb Te Te Sb Te Ge Te Sb Te Te Sb Te Ge Te Sb Te Te Sb Te Ge Te Sb Te Te Sb Te Ge Te Sb Te Te Sb Te Ge Te Sb Te Te Sb Te Ge Te Sb Te Te Sb Te Ge Te Sb Te Te Sb Te Ge Te Sb Te Si Ge Si Si Si Ge Si Si Si Ge Si Si Si Ge Si Si Si Ge Si Si Si Ge Si Si Si Ge Si Si Si Ge Si Si Si Ge Si Si Si Ge Si Si Si Ge Si Si Si Ge Si Si H H H H Si Ge Si Si Si Ge Si Si Si Ge Si Si Si Ge Si Si Si Ge Si Si Si Ge Si Si Si Ge Si Si Si Ge Si Si Si Ge Si Si Si Ge Si Si Si Ge Si Si Si Ge Si Si H H H H Si Ge Si Si Si Ge Si Si Si Ge Si Si Si Ge Si Si Si Ge Si Si Si Ge Si Si Si Ge Si Si Si Ge Si Si Si Ge Si Si Si Ge Si Si Si Ge Si Si Si Ge Si Si H H H H", "substrate_atoms": 112, "positions_from_the_learned_potential_A": [[-12.78, 2.46, 7.3], [-10.64, 1.23, 9.0], [-12.78, 0.0, 11.01], [-12.78, 2.46, 12.66], [-10.65, 1.23, 14.35], [-10.65, 3.69, 16.36], [-12.78, 2.46, 18.06], [-10.65, 1.23, 21.02], [-12.78, 0.0, 22.72], [-12.78, 2.46, 24.73], [-10.65, 1.23, 26.41], [-10.73, 3.69, 28.21], [-12.78, 2.49, 30.17], [-10.45, 1.52, 31.91], [-14.91, 6.15, 7.3], [-12.77, 4.92, 9.0], [-14.91, 3.69, 11.01], [-14.91, 6.15, 12.66], [-12.78, 4.92, 14.35], [-12.78, 7.38, 16.36], [-14.91, 6.15, 18.06], [-12.78, 4.92, 21.02], [-14.91, 3.69, 22.72], [-14.91, 6.15, 24.73], [-12.78, 4.92, 26.41], [-12.68, 7.32, 28.06], [-14.92, 6.31, 30.07], [-12.97, 4.87, 31.82], [-8.52, 2.46, 7.3], [-6.38, 1.23, 9.0], [-8.52, 0.0, 11.01], [-8.52, 2.46, 12.66], [-6.39, 1.23, 14.35], [-6.39, 3.69, 16.36], [-8.52, 2.46, 18.06], [-6.39, 1.23, 21.02], [-8.52, 0.0, 22.72], [-8.52, 2.46, 24.73], [-6.39, 1.23, 26.41], [-6.35, 3.67, 28.02], [-8.22, 2.99, 30.19], [-6.25, 1.18, 31.5], [-10.65, 6.15, 7.3], [-8.51, 4.92, 9.0], [-10.65, 3.69, 11.01], [-10.65, 6.15, 12.66], [-8.52, 4.92, 14.35], [-8.52, 7.38, 16.36], [-10.65, 6.15, 18.06], [-8.52, 4.92, 21.02], [-10.65, 3.69, 22.72], [-10.65, 6.15, 24.73], [-8.52, 4.92, 26.41], [-8.54, 7.35, 28.09], [-10.64, 6.22, 29.92], [-9.18, 5.53, 32.9], [-4.26, 2.46, 7.3], [-2.12, 1.23, 9.0], [-4.26, 0.0, 11.01], [-4.26, 2.46, 12.66], [-2.13, 1.23, 14.35], [-2.13, 3.69, 16.36], [-4.26, 2.46, 18.06], [-2.13, 1.23, 21.02], [-4.26, 0.0, 22.72], [-4.26, 2.46, 24.73], [-2.13, 1.23, 26.41], [-2.1, 3.67, 27.95], [-4.12, 2.46, 29.92], [-2.34, 1.0, 31.88], [-6.39, 6.15, 7.3], [-4.25, 4.92, 9.0], [-6.39, 3.69, 11.01], [-6.39, 6.15, 12.66], [-4.26, 4.92, 14.35], [-4.26, 7.38, 16.36], [-6.39, 6.15, 18.06], [-4.26, 4.92, 21.02], [-6.39, 3.69, 22.72], [-6.39, 6.15, 24.73], [-4.26, 4.92, 26.41], [-4.25, 0.05, 28.11], [-6.7, 5.61, 30.31], [-4.47, 4.86, 32.13], [-17.04, 2.46, 7.3], [-14.9, 1.23, 9.0], [-17.04, 0.0, 11.01], [-17.04, 2.46, 12.66], [-14.91, 1.23, 14.35], [-14.91, 3.69, 16.36], [-17.04, 2.46, 18.06], [-14.91, 1.23, 21.02], [-17.04, 0.0, 22.72], [-17.04, 2.46, 24.73], [-14.91, 1.23, 26.41], [-14.95, 3.77, 28.3], [-0.06, 2.38, 30.2], [-15.32, 1.32, 32.31], [-2.13, 6.15, 7.3], [-17.03, 4.92, 9.0], [-2.13, 3.69, 11.01], [-2.13, 6.15, 12.66], [-0.0, 4.92, 14.35], [-0.0, 7.38, 16.36], [-2.13, 6.15, 18.06], [-0.0, 4.92, 21.02], [-2.13, 3.69, 22.72], [-2.13, 6.15, 24.73], [-0.0, 4.92, 26.41], [-0.13, 7.36, 28.21], [-2.3, 6.12, 30.05], [-16.97, 5.03, 31.7], [-3.0, 7.26, 55.45], [-4.38, 5.37, 55.44], [-4.39, 1.72, 55.42], [-2.94, 3.52, 55.42], [-5.81, 1.73, 53.55], [-1.57, 7.24, 53.55], [-1.56, 3.56, 53.52], [-5.79, 5.37, 53.52], [-2.96, 3.58, 51.63], [-4.4, 1.7, 51.62], [-4.41, 5.4, 51.61], [-2.95, 7.22, 51.59], [-5.8, 5.42, 49.71], [-1.57, 3.56, 49.69], [-1.56, 7.25, 49.69], [-5.79, 1.7, 49.67], [-2.96, 7.26, 47.78], [-4.41, 5.39, 47.76], [-4.4, 1.71, 47.75], [-2.95, 3.53, 47.74], [-5.8, 1.71, 45.85], [-1.57, 7.23, 45.83], [-1.56, 3.54, 45.82], [-5.79, 5.37, 45.81], [-2.96, 3.55, 43.91], [-4.41, 1.69, 43.9], [-4.4, 5.38, 43.89], [-2.95, 7.2, 43.87], [-5.8, 5.39, 41.98], [-1.57, 3.52, 41.97], [-1.56, 7.21, 41.96], [-5.79, 1.66, 41.94], [-2.96, 7.22, 40.05], [-4.41, 5.36, 40.03], [-4.4, 1.67, 40.03], [-2.95, 3.5, 40.01], [-5.74, 1.7, 38.08], [-1.59, 7.23, 38.05], [-1.58, 3.5, 38.07], [-5.76, 5.33, 38.07], [-2.95, 3.46, 36.13], [-4.55, 1.67, 35.95], [-4.34, 5.33, 36.17], [-3.0, 7.24, 36.04], [-5.8, 5.31, 34.34], [-1.73, 3.44, 34.04], [-1.48, 7.28, 34.24], [-6.31, 1.61, 34.03], [-2.16, 7.26, 56.69], [-5.26, 5.34, 56.7], [-5.2, 1.76, 56.67], [-2.12, 3.52, 56.66], [-8.68, 7.26, 55.45], [-10.06, 5.37, 55.44], [-10.07, 1.72, 55.42], [-8.62, 3.52, 55.42], [-11.49, 1.73, 53.55], [-7.25, 7.24, 53.55], [-7.24, 3.56, 53.52], [-11.47, 5.37, 53.52], [-8.64, 3.58, 51.63], [-10.08, 1.7, 51.62], [-10.09, 5.4, 51.61], [-8.63, 7.22, 51.59], [-11.48, 5.42, 49.71], [-7.25, 3.56, 49.69], [-7.24, 7.25, 49.69], [-11.47, 1.7, 49.67], [-8.64, 7.26, 47.78], [-10.09, 5.39, 47.76], [-10.08, 1.71, 47.75], [-8.63, 3.53, 47.74], [-11.48, 1.71, 45.85], [-7.25, 7.23, 45.83], [-7.24, 3.54, 45.82], [-11.47, 5.37, 45.81], [-8.64, 3.55, 43.91], [-10.09, 1.69, 43.9], [-10.08, 5.38, 43.89], [-8.63, 7.2, 43.87], [-11.48, 5.39, 41.98], [-7.25, 3.52, 41.97], [-7.24, 7.21, 41.96], [-11.47, 1.66, 41.94], [-8.64, 7.22, 40.05], [-10.09, 5.36, 40.03], [-10.08, 1.67, 40.03], [-8.63, 3.5, 40.01], [-11.48, 1.7, 38.12], [-7.18, 7.23, 38.17], [-7.2, 3.5, 38.15], [-11.55, 5.34, 38.19], [-8.66, 3.54, 36.33], [-10.1, 1.67, 36.15], [-10.03, 5.37, 36.48], [-8.65, 7.18, 36.33], [-11.27, 5.56, 34.56], [-7.5, 3.66, 34.28], [-7.43, 6.98, 34.37], [-11.57, 1.62, 34.23], [-7.84, 7.26, 56.69], [-10.94, 5.34, 56.7], [-10.88, 1.76, 56.67], [-7.8, 3.52, 56.66], [-14.36, 7.26, 55.45], [-15.74, 5.37, 55.44], [-15.75, 1.72, 55.42], [-14.3, 3.52, 55.42], [-0.13, 1.73, 53.55], [-12.93, 7.24, 53.55], [-12.92, 3.56, 53.52], [-0.11, 5.37, 53.52], [-14.32, 3.58, 51.63], [-15.76, 1.7, 51.62], [-15.77, 5.4, 51.61], [-14.31, 7.22, 51.59], [-0.12, 5.42, 49.71], [-12.93, 3.56, 49.69], [-12.92, 7.25, 49.69], [-0.11, 1.7, 49.67], [-14.32, 7.26, 47.78], [-15.77, 5.39, 47.76], [-15.76, 1.71, 47.75], [-14.31, 3.53, 47.74], [-0.12, 1.71, 45.85], [-12.93, 7.23, 45.83], [-12.92, 3.54, 45.82], [-0.11, 5.37, 45.81], [-14.32, 3.55, 43.91], [-15.77, 1.69, 43.9], [-15.76, 5.38, 43.89], [-14.31, 7.2, 43.87], [-0.12, 5.39, 41.98], [-12.93, 3.52, 41.97], [-12.92, 7.21, 41.96], [-0.11, 1.66, 41.94], [-14.32, 7.22, 40.05], [-15.77, 5.36, 40.03], [-15.76, 1.67, 40.03], [-14.31, 3.5, 40.01], [-0.09, 1.7, 38.11], [-12.95, 7.22, 38.11], [-12.94, 3.51, 38.1], [-0.13, 5.34, 38.03], [-14.27, 3.6, 36.14], [-15.67, 1.7, 36.18], [-15.76, 5.39, 36.1], [-14.26, 7.18, 36.09], [-0.29, 5.31, 34.3], [-12.7, 3.68, 34.29], [-12.94, 7.15, 34.12], [-0.04, 1.72, 34.28], [-13.52, 7.26, 56.69], [-16.61, 5.34, 56.7], [-16.56, 1.76, 56.67], [-13.48, 3.52, 56.66]], "relaxed_positions_A": [[-12.78, 2.46, 7.3], [-10.64, 1.23, 9.0], [-12.78, 0.0, 11.01], [-12.78, 2.46, 12.66], [-10.65, 1.23, 14.35], [-10.65, 3.69, 16.36], [-12.78, 2.46, 18.06], [-10.65, 1.23, 21.02], [-12.78, 0.0, 22.72], [-12.78, 2.46, 24.73], [-10.65, 1.23, 26.41], [-10.63, 3.69, 28.08], [-13.04, 2.32, 30.11], [-10.59, 1.35, 32.01], [-14.91, 6.15, 7.3], [-12.77, 4.92, 9.0], [-14.91, 3.69, 11.01], [-14.91, 6.15, 12.66], [-12.78, 4.92, 14.35], [-12.78, 7.38, 16.36], [-14.91, 6.15, 18.06], [-12.78, 4.92, 21.02], [-14.91, 3.69, 22.72], [-14.91, 6.15, 24.73], [-12.78, 4.92, 26.41], [-12.71, 7.31, 27.96], [-14.66, 6.97, 30.02], [-13.17, 4.66, 31.86], [-8.52, 2.46, 7.3], [-6.38, 1.23, 9.0], [-8.52, 0.0, 11.01], [-8.52, 2.46, 12.66], [-6.39, 1.23, 14.35], [-6.39, 3.69, 16.36], [-8.52, 2.46, 18.06], [-6.39, 1.23, 21.02], [-8.52, 0.0, 22.72], [-8.52, 2.46, 24.73], [-6.39, 1.23, 26.41], [-6.41, 3.77, 28.21], [-8.35, 2.47, 30.32], [-6.13, 1.13, 31.68], [-10.65, 6.15, 7.3], [-8.51, 4.92, 9.0], [-10.65, 3.69, 11.01], [-10.65, 6.15, 12.66], [-8.52, 4.92, 14.35], [-8.52, 7.38, 16.36], [-10.65, 6.15, 18.06], [-8.52, 4.92, 21.02], [-10.65, 3.69, 22.72], [-10.65, 6.15, 24.73], [-8.52, 4.92, 26.41], [-8.58, 7.41, 27.93], [-10.17, 5.94, 29.79], [-9.21, 5.52, 33.22], [-4.26, 2.46, 7.3], [-2.12, 1.23, 9.0], [-4.26, 0.0, 11.01], [-4.26, 2.46, 12.66], [-2.13, 1.23, 14.35], [-2.13, 3.69, 16.36], [-4.26, 2.46, 18.06], [-2.13, 1.23, 21.02], [-4.26, 0.0, 22.72], [-4.26, 2.46, 24.73], [-2.13, 1.23, 26.41], [-2.12, 3.69, 28.0], [-4.11, 2.71, 30.0], [-2.43, 1.03, 32.03], [-6.39, 6.15, 7.3], [-4.25, 4.92, 9.0], [-6.39, 3.69, 11.01], [-6.39, 6.15, 12.66], [-4.26, 4.92, 14.35], [-4.26, 7.38, 16.36], [-6.39, 6.15, 18.06], [-4.26, 4.92, 21.02], [-6.39, 3.69, 22.72], [-6.39, 6.15, 24.73], [-4.26, 4.92, 26.41], [-4.26, -0.03, 28.05], [-7.49, 5.18, 30.68], [-4.2, 4.82, 31.96], [-17.04, 2.46, 7.3], [-14.9, 1.23, 9.0], [-17.04, 0.0, 11.01], [-17.04, 2.46, 12.66], [-14.91, 1.23, 14.35], [-14.91, 3.69, 16.36], [-17.04, 2.46, 18.06], [-14.91, 1.23, 21.02], [-17.04, 0.0, 22.72], [-17.04, 2.46, 24.73], [-14.91, 1.23, 26.41], [-14.9, 3.67, 28.16], [-0.13, 2.51, 30.55], [-15.55, 1.39, 32.66], [-2.13, 6.15, 7.3], [-17.03, 4.92, 9.0], [-2.13, 3.69, 11.01], [-2.13, 6.15, 12.66], [0.0, 4.92, 14.35], [0.0, 7.38, 16.36], [-2.13, 6.15, 18.06], [0.0, 4.92, 21.02], [-2.13, 3.69, 22.72], [-2.13, 6.15, 24.73], [0.0, 4.92, 26.41], [0.09, 7.43, 28.2], [-2.27, 6.09, 30.17], [-16.86, 5.19, 31.73], [-3.17, 7.31, 55.58], [-4.55, 5.42, 55.56], [-4.56, 1.77, 55.54], [-3.11, 3.57, 55.54], [-5.97, 1.78, 53.68], [-1.74, 7.29, 53.67], [-1.73, 3.6, 53.65], [-5.96, 5.42, 53.64], [-3.13, 3.63, 51.76], [-4.57, 1.75, 51.74], [-4.57, 5.45, 51.73], [-3.12, 7.27, 51.71], [-5.96, 5.47, 49.83], [-1.73, 3.6, 49.81], [-1.73, 7.3, 49.81], [-5.96, 1.74, 49.79], [-3.12, 7.31, 47.9], [-4.57, 5.44, 47.88], [-4.57, 1.76, 47.88], [-3.12, 3.58, 47.86], [-5.96, 1.76, 45.97], [-1.73, 7.28, 45.95], [-1.73, 3.59, 45.95], [-5.96, 5.42, 45.93], [-3.12, 3.6, 44.04], [-4.57, 1.73, 44.02], [-4.57, 5.43, 44.02], [-3.12, 7.25, 44.0], [-5.96, 5.43, 42.11], [-1.73, 3.57, 42.09], [-1.73, 7.26, 42.09], [-5.96, 1.71, 42.07], [-3.12, 7.27, 40.18], [-4.57, 5.41, 40.16], [-4.57, 1.72, 40.15], [-3.12, 3.54, 40.14], [-5.9, 1.74, 38.19], [-1.75, 7.28, 38.16], [-1.75, 3.54, 38.17], [-5.92, 5.39, 38.19], [-3.14, 3.52, 36.22], [-4.72, 1.72, 36.07], [-4.52, 5.38, 36.29], [-3.17, 7.27, 36.17], [-5.82, 5.49, 34.35], [-1.92, 3.43, 34.14], [-1.63, 7.3, 34.36], [-6.5, 1.67, 34.18], [-2.33, 7.31, 56.81], [-5.42, 5.38, 56.83], [-5.37, 1.81, 56.8], [-2.29, 3.57, 56.79], [-8.85, 7.31, 55.58], [-10.23, 5.42, 55.56], [-10.24, 1.77, 55.54], [-8.79, 3.57, 55.54], [-11.65, 1.78, 53.68], [-7.42, 7.29, 53.67], [-7.41, 3.6, 53.65], [-11.64, 5.42, 53.64], [-8.81, 3.63, 51.76], [-10.25, 1.75, 51.74], [-10.25, 5.45, 51.73], [-8.8, 7.27, 51.71], [-11.64, 5.47, 49.83], [-7.41, 3.6, 49.81], [-7.41, 7.3, 49.81], [-11.64, 1.74, 49.79], [-8.8, 7.31, 47.9], [-10.25, 5.44, 47.88], [-10.25, 1.76, 47.88], [-8.8, 3.58, 47.86], [-11.64, 1.76, 45.97], [-7.41, 7.28, 45.95], [-7.41, 3.59, 45.95], [-11.64, 5.42, 45.93], [-8.8, 3.6, 44.04], [-10.25, 1.73, 44.02], [-10.25, 5.43, 44.02], [-8.8, 7.25, 44.0], [-11.64, 5.43, 42.11], [-7.41, 3.57, 42.09], [-7.41, 7.26, 42.09], [-11.64, 1.71, 42.07], [-8.8, 7.27, 40.18], [-10.25, 5.41, 40.16], [-10.25, 1.72, 40.15], [-8.8, 3.54, 40.14], [-11.68, 1.74, 38.24], [-7.34, 7.27, 38.31], [-7.35, 3.55, 38.29], [-11.73, 5.39, 38.34], [-8.82, 3.58, 36.49], [-10.28, 1.74, 36.29], [-10.21, 5.42, 36.62], [-8.85, 7.26, 36.52], [-11.46, 5.59, 34.71], [-7.48, 3.82, 34.57], [-7.54, 7.02, 34.66], [-11.67, 1.6, 34.34], [-8.01, 7.31, 56.81], [-11.1, 5.38, 56.83], [-11.05, 1.81, 56.8], [-7.97, 3.57, 56.79], [-14.53, 7.31, 55.58], [-15.91, 5.42, 55.56], [-15.92, 1.77, 55.54], [-14.47, 3.57, 55.54], [-0.29, 1.78, 53.68], [-13.1, 7.29, 53.67], [-13.09, 3.6, 53.65], [-0.28, 5.42, 53.64], [-14.49, 3.63, 51.76], [-15.93, 1.75, 51.74], [-15.93, 5.45, 51.73], [-14.47, 7.27, 51.71], [-0.28, 5.47, 49.83], [-13.09, 3.6, 49.81], [-13.09, 7.3, 49.81], [-0.28, 1.74, 49.79], [-14.48, 7.31, 47.9], [-15.93, 5.44, 47.88], [-15.93, 1.76, 47.88], [-14.48, 3.58, 47.86], [-0.28, 1.76, 45.97], [-13.09, 7.28, 45.95], [-13.09, 3.59, 45.95], [-0.28, 5.42, 45.93], [-14.48, 3.6, 44.04], [-15.93, 1.73, 44.02], [-15.93, 5.43, 44.02], [-14.48, 7.25, 44.0], [-0.28, 5.43, 42.11], [-13.09, 3.57, 42.09], [-13.09, 7.26, 42.09], [-0.28, 1.71, 42.07], [-14.48, 7.27, 40.18], [-15.93, 5.41, 40.16], [-15.93, 1.72, 40.15], [-14.48, 3.54, 40.14], [-0.25, 1.74, 38.24], [-13.14, 7.26, 38.21], [-13.13, 3.56, 38.19], [-0.29, 5.38, 38.11], [-14.43, 3.64, 36.18], [-15.8, 1.72, 36.35], [-15.94, 5.42, 36.12], [-14.39, 7.19, 36.16], [-0.47, 5.29, 34.27], [-12.8, 3.68, 34.32], [-13.11, 7.17, 34.13], [-0.24, 1.75, 34.52], [-13.69, 7.31, 56.81], [-16.78, 5.38, 56.83], [-16.73, 1.81, 56.8], [-13.64, 3.57, 56.79]], "largest_force_eV_per_A": 0.07}, "notes_on_the_results": {"warnings": ["Spin–orbit coupling may close or invert GeSb₂Te₄'s gap, so its edges may be out by a few tenths of an eV.", "Alone, the slab of Si₃Ge has states deep in its gap, as a face that isn't fully reconstructed does. Its bare levels, the dipole and the work may therefore be far from a real surface's, and so may the line-up where the crystals hardly bond.", "The joined cell has rearranged, moving an atom of Te in GeSb₂Te₄ by 1.7 Å, and another search could end elsewhere.", "The comparison with measurements had no search of the whole zone, and took every spin–orbit shift from r²SCAN, so it doesn't test how the edges of GeSb₂Te₄ are found here."]}, "run_times": ["structure search with the learned potential PET-MAD and D3 (268 atoms): 564 s on 16 vCPUs (AMD EPYC).", "r²SCAN+rVV10 potentials and edges of a bulk crystal in our DFT code, 2 runs (4 to 7 atoms): 4 to 18 s each on 16 vCPUs (AMD EPYC, Intel Xeon).", "HSE06 band edges of a bulk crystal in our DFT code, 2 runs (4 to 7 atoms): 7 to 31 s each on 16 vCPUs (AMD EPYC).", "r²SCAN+rVV10 relaxation of a slab in our DFT code, 4 runs (112 to 268 atoms): 161 to 3,901 s each on 16 vCPUs (AMD EPYC, Intel Xeon).", "r²SCAN+rVV10 single point of a slab in our DFT code (268 atoms): 595 s on 60 vCPUs (AMD EPYC).", "r²SCAN+rVV10 single point of a slab in our DFT code, 2 runs (112 to 156 atoms): 103 to 231 s each on 16 vCPUs (AMD EPYC, Intel Xeon).", "HSE06 band edges of GeSb₂Te₄, at listed points and over the zone, in our DFT code (7 atoms): 35 s on 16 vCPUs (Intel Xeon).", "HSE06 band edges of GeSb₂Te₄ over the zone, without and with spin–orbit coupling, each started from r²SCAN, in our DFT code (7 atoms): 131 s on 16 vCPUs (Intel Xeon).", "HSE06 band edges of Si₃Ge, at listed points and over the zone, in our DFT code (4 atoms): 11 s on 16 vCPUs (AMD EPYC)."]}